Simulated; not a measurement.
{"formula": "Cu5Ge2S7", "space_group": "C2", "property": "orbital make-up of the electronic states", "method": {"name": "r²SCAN, with Löwdin's projections of the states", "program": "our DFT code", "known_error": "In our tests on 61 crystals, our DFT code and VASP agreed within 0.05 eV on a centre and 1 point on a share nine times in ten, but another choice of orbitals often changes a share by 10 to 60% of itself, and typically moves a centre by 0.1 eV, or by 0.3 for an early metal's d and 0.7 for a metal's p."}, "notes": ["Our DFT code projects the states on free atoms' orbitals, made orthogonal by Löwdin's method, and our own script averages over energy, so counts and shares are approximate.", "A shell's centre is the mean energy of the middle 80% of its filled states, over all its element's atoms, and its marks are the means around their 10% and 90% points. Its count includes its share of the bonds, so a formally empty shell has one too.", "Energies are from the Fermi level, and states are counted down to −12 eV, or −17 for Ge 4s, Ge 4p and S 3p. A shell may have gaps between its marks, so its centre is a mean and needn't be a level. Weight in a distant band can pull a mark far out, and the centre too.", "Densities of states are of both spins, and are converged to about 5%, except beside narrow peaks and in dips. Those at the Fermi level are averaged over about 0.1 eV, so beside a steep edge they take in its tail.", "The rest of the states lies in shells that aren't named, such as most elements' outer s, or in no orbital, as between the atoms. Most metals' empty p shells aren't projected on, so their neighbours' counts and shares take in part of that weight."], "values": {"filled_shells": {"Cu 3d": {"electrons_per_atom": 9.7, "centre_eV": -2.14, "lower_mark_eV": -4.2, "upper_mark_eV": -0.9}, "Ge 4s": {"electrons_per_atom": 1.3, "centre_eV": -10.62, "lower_mark_eV": -15.4, "upper_mark_eV": -5.2}, "Ge 4p": {"electrons_per_atom": 2.2, "centre_eV": null, "lower_mark_eV": null, "upper_mark_eV": -2.1}, "S 3p": {"electrons_per_atom": 4.7, "centre_eV": -4.2, "lower_mark_eV": -6.6, "upper_mark_eV": -0.8}}, "states_at_the_fermi_level_per_eV_per_atom": 0.4, "mean_states_per_eV_per_atom_in_ranges_from_the_fermi_level": {"−1.5 to 0 eV": 0.93, "−0.3 to 0 eV": 0.55, "0 to 0.3 eV": 0.24, "0 to 1.5 eV": 0.054}, "shares_at_the_fermi_level_percent": {"S 3p": 48, "Cu 3d": 47, "Ge 4p": 1, "the rest": 4}, "states_at_the_fermi_level_per_eV_per_atom_of_its_element": {"Cu 3d": 0.52, "Ge 4s": 0.009, "Ge 4p": 0.036, "S 3p": 0.38}}, "structure": {"cell": {"a": 11.695, "b": 5.296, "c": 8.263, "beta": 98.32}, "sites": [["Cu", "2a", 0, 0, 0], ["Cu", "4c", 0.1433, 0.9862, 0.4313], ["Cu", "4c", 0.2118, 0.4937, 0.1421], ["Ge", "4c", 0.0737, 0.5064, 0.7207], ["S", "2b", 0, 0.2477, 0.5], ["S", "4c", 0.0708, 0.7455, 0.2144], ["S", "4c", 0.1437, 0.2457, 0.925], ["S", "4c", 0.2164, 0.7387, 0.6449]], "relaxed_in": "r²SCAN", "starting_structure": "a guess, made by putting other elements into another crystal's structure, and relaxing or resizing it with learned potentials"}, "ground_state": {"method": "r²SCAN", "program": "our DFT code", "energy_above_hull_meV_per_atom": 0, "magnetic_order": "none"}, "notes_on_the_results": {"notes": ["Part of Ge 4p lies far down, among the s bands, which pull its lower mark down to −14.1 eV, and can pull its centre too, which comes out at −7.06 eV, so neither is given as a value.", "Within 1.5 eV of the Fermi level the density of states, per eV and atom and averaged over about 0.1 eV, is highest (1.40) at −1.45 eV. It stays above half of that from −2.43 to −0.33 eV, which reaches beyond those 1.5 eV. Unaveraged, it is under 0.002, as in a gap or a very light band, from about +0.33 to +1.28 eV."]}, "run_times": {"this_property": ["Our DFT code, r²SCAN single point with density of states (14 atoms, 320 k-points, 1,568-point k-mesh for the density of states): 2.0 min on 16 vCPUs (AMD EPYC)."]}}